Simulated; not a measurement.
{"property": "structure and energy of a dislocation's core", "host": "InP", "host_structure": "zinc-blende", "dislocation": "90° Shockley partial", "burgers_vector": "1/6⟨112⟩, 2.41 Å long", "line": "⟨110⟩", "glide_plane": "{111}", "form": "glide set, with the double-period reconstruction", "series": "The 90° Shockley partial by host and by form, and the dislocations of InP.", "cell": "A periodic cell of 288 atoms, 8.4 Å long along the line, has two straight dislocations of opposite sign, joined by a ribbon of intrinsic stacking fault. Each lies 20 Å from the nearest other, and the cell was strained to cancel its mean stress, except along the line. The two cores are chemically unlike, and can carry opposite charges, which shifts each one's electrostatic potential.", "method": "Plane-wave PAW DFT, at 0 K, with no vibrations or spin–orbit coupling. Every run has a cutoff of 330 eV (the middle of its fade, and below the program's default for many elements) and Gaussian smearing of 0.01 eV. r²SCAN relaxed the structures, at its own lattice. The values in HSE06 and a dielectric-dependent r²SCAN hybrid (10.3% exact exchange, which is 1/ε∞ in r²SCAN) are single points on those. Each supercell's energy follows the DFT code's search for lower electronic states, magnetic ones included. Forces are under 0.005 eV/Å on a 1×1×2 k-mesh that is shifted by a quarter step. The final energies and bands are on Γ-centred meshes, of 1×1×6 in r²SCAN, and 1×1×4 in HSE06 and the dielectric-dependent r²SCAN hybrid.", "search": "Classical potentials, fitted to other crystals of this sort or to this one, relaxed 708 starts from elasticity, some after heating. DFT relaxed 3 of their low or well-known forms. The learned potential PET-MAD then relaxed 320 random leaps from the lowest, and DFT relaxed 2 of its other forms. Only neutral, stoichiometric cells of this period were tried.", "definition": "Energies are for each Å of one dislocation, as the mean of the two. The excess is over the same atoms in the perfect crystal, and depends on this cell. The core's energy is that less the array's anisotropic elastic energy and the fault's, such that a lone dipole of width d along x has 2 E_core + 2 K ln(d/b) + γd. So it depends on the choice of b as the core's radius. The excess volume is the cell's over the crystal's for the same atoms, at the crystal's length along the line. Forms are compared by the core's energy, with r²SCAN's elastic and fault energies in every method.", "known_errors": "This kind of calculation missed its check against measurements. Only 4 of 11 HSE06 level depths were within a factor of 1.5 (median error 61%), and those of partials in CdTe, ZnSe and GaN, which charge each other in these cells, were 680–850% too deep. r²SCAN matched 9 of 11 imaged forms, no better than guessing, missing AlN's edge and GaN's mixed core. Two spacings in CdTe were 1% and 11% too wide. Energies and bond lengths are unchecked. For the lowest forms of 12 partials and Lomer dislocations, a cell with 1.8 times the atoms changed the core's energy by 0.005 eV/Å (2%) on average, and the array's HSE06 gap by 0.05 eV (5%). Split and metallic cores can change several times as much. In 19 random cases, twice as many leaps from another seed found a lower form twice, by up to 0.015 eV/Å (4%), and once missed the first search's, by 0.07 eV/Å (12%). In 58 tests of r²SCAN, PBEsol and RPBE on small cells, these settings gave forces within 0.5% of those at 600 eV with the default cores.", "excess_energy_eV_per_ang": {"r²SCAN": 0.484, "HSE06": 0.494, "dielectric-dependent r²SCAN hybrid": 0.502}, "in_r²SCAN": {"core_energy_eV_per_ang": 0.187, "elastic_energy_eV_per_ang": 0.284, "prefactor_K_eV_per_ang": 0.14, "fault_energy_mJ_per_m2": 20, "excess_volume_ang3_per_ang": -0.1, "crystal": {"lattice_ang": {"a": 5.907}, "stiffness_GPa": {"C11": 98, "C12": 53, "C44": 46}}}, "forms": {"energy_over_r²SCAN's_lowest_form_eV_per_ang": {"glide set, with the double-period reconstruction": {"r²SCAN": 0.0, "HSE06": 0.0, "dielectric-dependent r²SCAN hybrid": 0.0}, "glide set, with the single-period reconstruction": {"r²SCAN": 0.029, "HSE06": 0.033, "dielectric-dependent r²SCAN hybrid": 0.03}}, "agreement": "No method puts another form more than 0.005 eV/Å below r²SCAN's lowest.", "starts_that_gave_no_form_of_their_own": {"glide set, unreconstructed": "It became like the form: glide set, with the single-period reconstruction."}}, "Kohn_Sham_levels": {"about": "In eV above the perfect crystal's valence edge, as the potential at the atoms farthest from the cores places it, and at the mesh's k-points. They include the shifts from the array's strain and its fault. Where has_gap is false, bands overlap or are partly filled. bands has up to four filled and four empty ones that reach into the gap (in a magnetic cell each is one spin's), each as its lowest and highest level, its filling, and at its end nearest mid-gap its shares within 2.3 bonds of the P core and the In core (where an even spread gives 0.12).", "r²SCAN": {"crystal's_gap": 1.03, "highest_filled_level": 0.47, "lowest_empty_level": 1.04, "has_gap": true}, "HSE06": {"crystal's_gap": 1.36, "highest_filled_level": 0.51, "lowest_empty_level": 1.35, "has_gap": true, "bands": [[-0.21, 0.07, 1.0, 0.04, 0.25], [-0.17, 0.1, 1.0, 0.01, 0.38], [0.35, 0.43, 1.0, 0.0, 0.85], [0.45, 0.51, 1.0, 0.02, 0.72]]}, "dielectric-dependent r²SCAN hybrid": {"crystal's_gap": 1.5, "highest_filled_level": 0.5, "lowest_empty_level": 1.48, "has_gap": true}}, "structure_in_r²SCAN": {"about": "z is along the line, and y normal to {111}. The atoms nearest to a core are given as element, x, y and z in Å from its middle, and Löwdin charge in e (less the cell's mean). Atoms count as bonded within 1.2 times the crystal's bond, and like ones that share no unlike neighbour within 1.22 times their covalent radii's sum and 1.4 bonds (1.5 if both lack a neighbour). A core is named after the element of most of its oddly bonded atoms.", "cell_ang": [[20.41, -20.5, 0.02], [22.9, 20.5, -0.04], [0.0, 0.0, 8.35]], "P core": {"period_ang": 8.35, "in_8.35_ang_of_line": {"rings_of_3_4_5_or_7_atoms": {"5": 4, "7": 8}, "atoms_without_their_four_usual_neighbours": {"P bonded to 3 In and 1 P": 4}}, "shortest_and_longest_bonds_ang": {"In–P": [2.49, 2.71], "P–P": [2.24, 2.24]}, "least_and_greatest_bond_angle_deg": [92, 133], "least_and_greatest_Voronoi_volume_percent_over_the_crystal's": [-5.9, 6.3], "atoms": ["P -0.73 -0.14 5.15 -0.13", "P 0.94 -0.12 0.92 -0.12", "In -0.63 0.91 2.67 0.30", "In 0.86 0.96 6.84 0.30", "In 0.20 -2.60 0.31 0.30", "In -0.06 -2.63 4.51 0.30", "P -2.81 -0.14 5.97 -0.16", "P -2.94 0.00 2.03 -0.32", "P 3.02 -0.14 1.76 -0.17", "P 3.13 -0.01 6.16 -0.33", "P 0.05 3.38 2.27 -0.31", "P 0.23 3.43 6.45 -0.31", "P 1.20 -3.49 6.51 -0.31", "P 1.18 -3.51 2.43 -0.30", "In -3.86 0.93 8.21 0.31", "P -2.21 -3.37 0.03 -0.30", "In 4.10 0.92 4.01 0.32", "In -3.36 -2.55 2.11 0.31", "In -4.16 0.92 4.06 0.30", "P -2.35 -3.58 4.19 -0.31", "In -3.40 -2.63 6.26 0.29", "In 3.52 -2.56 6.30 0.31", "In 3.53 -2.65 2.12 0.29", "In -1.14 4.27 4.35 0.31", "In -1.12 4.28 0.13 0.31", "In 4.37 0.90 8.19 0.30"]}, "In core": {"period_ang": 8.35, "in_8.35_ang_of_line": {"rings_of_3_4_5_or_7_atoms": {"5": 4, "7": 8}, "atoms_without_their_four_usual_neighbours": {"In bonded to 1 In and 3 P": 4}}, "shortest_and_longest_bonds_ang": {"In–P": [2.5, 2.69], "In–In": [2.79, 2.79]}, "least_and_greatest_bond_angle_deg": [94, 139], "least_and_greatest_Voronoi_volume_percent_over_the_crystal's": [-4.2, 8.8], "atoms": ["P 0.59 -0.02 3.85 -0.31", "In 0.32 0.99 1.46 0.17", "P -1.16 -0.04 8.03 -0.31", "In -0.89 0.98 5.65 0.16", "In -0.09 -2.49 4.09 0.31", "In -0.46 -2.51 8.26 0.33", "In 2.81 0.99 0.20 0.14", "In 2.98 0.80 4.19 0.30", "P -0.30 3.43 6.17 -0.31", "P -0.31 3.43 2.01 -0.31", "P 1.01 -3.32 6.27 -0.30", "P 1.02 -3.32 1.93 -0.30", "In -3.37 0.98 4.38 0.15", "In -3.55 0.80 0.03 0.31", "P 3.93 0.02 6.42 -0.29", "P 4.17 -0.04 2.12 -0.32", "P -2.67 -3.23 4.20 -0.31", "In 3.52 -2.52 6.30 0.32", "In 3.55 -2.53 2.06 0.32", "P -2.88 -3.41 0.01 -0.30", "P -4.50 0.02 2.25 -0.30", "In -1.44 4.29 8.27 0.30", "In -1.47 4.33 4.11 0.31", "P 3.19 3.37 4.12 -0.31", "In 2.09 4.25 6.22 0.30", "P -4.74 -0.04 6.31 -0.33", "P 3.27 3.50 8.33 -0.31", "In 2.05 4.34 2.05 0.30", "In -4.09 -2.52 2.14 0.32", "In -4.12 -2.52 6.26 0.32"]}}, "run_times": ["r²SCAN relaxations of a clean dipole's atoms and cell, in the DFT code, 3 runs (288 atoms): 39 to 82 s each on one H200.", "r²SCAN single point of a clean dipole, with a search for lower electronic states, in the DFT code (288 atoms): 29 s on one H100.", "HSE06 single point of a clean dipole, with a search for lower electronic states, in the DFT code (288 atoms): 46 s on one H200.", "dielectric-dependent r²SCAN hybrid single point of a clean dipole, with a search for lower electronic states, in the DFT code (288 atoms): 64 s on one H200.", "r²SCAN relaxations of the stacking fault alone, in the DFT code (12 atoms): 80 s on 8 vCPUs (AMD EPYC).", "a search for other forms of the cores, with the learned potential PET-MAD, 2 runs (288 atoms): 380 to 399 s each on 16 vCPUs (AMD EPYC, Intel Xeon).", "r²SCAN single point of the perfect supercell, with a search for lower electronic states, in the DFT code (288 atoms): 24 s on one H200.", "HSE06 single point of the perfect supercell, with a search for lower electronic states, in the DFT code (288 atoms): 36 s on one H200.", "dielectric-dependent r²SCAN hybrid single point of the perfect supercell, with a search for lower electronic states, in the DFT code (288 atoms): 47 s on one H200.", "r²SCAN relaxations of a clean dipole's atoms and cell, in the DFT code (288 atoms): 57 s on one H100."]}